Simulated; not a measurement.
{"formula": "Ba3Zr2S6", "space_group": "R-3c", "property": "plasma frequency and Fermi velocity", "method": {"name": "r²SCAN+rVV10", "program": "The DFT code and BoltzTraP2 26.3.1", "known_error": "In our tests on 28 metals, its plasma frequencies missed the measured ones by 13% in the median and were mostly too high, most of all in the magnets Fe and FeSn, at 1.7 and 2.6 times the measured."}, "notes": ["BoltzTraP2 interpolated the bands from 819 irreducible k-points. The sums over the Fermi surface are at 300 K, without spin–orbit coupling. The plasma frequency is Drude's, unscreened. All electrons are taken to have one mean free path λ, which isn't calculated. Correlations that make electrons heavier are left out."], "values": {"plasma_frequency_eV": 1.39, "rms_fermi_velocity_1e5_m_per_s": 2.72, "resistivity_times_mean_free_path_1e-16_ohm_m2": 77.8, "lowest_plasma_frequency_eV": 0.87, "highest_plasma_frequency_eV": 2.08, "resistivity_times_mean_free_path_along_best_axis_1e-16_ohm_m2": 40.6, "resistivity_times_mean_free_path_along_worst_axis_1e-16_ohm_m2": 143}, "structure": {"cell": {"a": 12.122, "c": 13.185}, "sites": [["Ba", "18e", 0.3803, 0, 0.25], ["Zr", "6a", 0, 0, 0.25], ["Zr", "6b", 0, 0, 0], ["S", "36f", 0.0261, 0.1788, 0.3794]], "relaxed_in": "r²SCAN+rVV10", "starting_structure": "a guess, made by putting other elements into another crystal's structure, and relaxing or resizing it with learned potentials"}, "ground_state": {"method": "r²SCAN+rVV10", "program": "dft", "energy_above_hull_meV_per_atom": 0, "magnetic_order": "none"}, "notes_on_the_results": {"notes": ["The plasma frequency is 0.87 eV in the ab plane and 2.08 along c, with a root mean square of 1.39. On their own k-mesh, these sums have 0.26 states per eV and atom at the Fermi level.", "The resistivity times λ is 143 × 10⁻¹⁶ Ω m² in the ab plane and 40.6 along c, with a harmonic mean of 77.8."]}, "run_times": {"this_property": ["r²SCAN+rVV10 single point with band energies, 9 runs (22 atoms, 108 k-points): from 14 s (bands at 26 k-points) to 1.8 min (bands at 819 k-points) on 16 vCPUs (AMD EPYC), summing to 7.2 min.", "BoltzTraP2, band interpolation and Boltzmann transport, 5 runs (22 atoms): from 2 s (6 bands, 26 irreducible k-points) to 5 s (6 bands, 819 irreducible k-points) on 4 vCPUs (AMD EPYC), summing to 14 s.", "Together these used 1.9 vCPU-hours."]}}